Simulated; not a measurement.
{"reaction": "MoF5 + AlCl3 → MoClF4 + AlCl2F", "what": "Exchange of ligands in the gas: F on Mo changes places with Cl on the Al of AlCl3.", "about": "One reaction of two uncharged molecules in the gas. The first is a precursor for atomic layer or chemical vapour deposition, a fragment of one or the product of its earlier exchanges, and the other a co-reactant, etchant, by-product or radical that it may meet. Such reactions run where doses overlap, and are only analogues of those on a surface. The reaction was listed by rule, so the same pair may react faster in another way, and its molecules may never have been made. Each is taken as a monomer, though some, such as BH3 and many of Al's, dimerise. Formulas show which atoms are joined, and no multiple bonds.", "method": {"program": "PySCF 2.15.1, in Gaussian basis sets with density fitting. Elements beyond Kr have scalar-relativistic core potentials, and lighter ones no relativity.", "search": "The learned potential OrbMol-v2 searched each molecule's shapes, conformers and spins. It sought the path from random guesses with the bonds half made, and by drawing the free molecules together, and followed each saddle down on both sides. Isomers of one complex are taken to interconvert freely.", "structures": "The lowest few forms of each molecule and the lowest path's saddles were relaxed in ωB97X-D3(BJ), in def2-TZVP with def2-SVP on C and H. So were that path's intermediates, and the reactants' complex and the deepest one where the potential binds them by over 34 kJ/mol, in one whole spin. That functional also gave the harmonic vibrations (by finite differences), the dipoles, the Mayer bond orders and the Hirshfeld charges, whose free atoms are spherical, spin-restricted Hartree–Fock ones. A structure that is marked as repeated is ωB97X-V's instead, as are its vibrations.", "energies": "Single points on those structures in def2-TZVPD, with no counterpoise correction. ωB97M-V is the main method, and each molecule has the spin that is lowest in it. Open shells are unrestricted, and so is a singlet saddle, pair's complex or molecule with a partly filled d shell, where ωB97X-D3(BJ) finds that lower. Those states were tested for stability only in that functional, from which the others start. The d⁰ molecules of Cr, Ru and Os were tested too, unless a doubt says otherwise, but are taken as open shells only where all four functionals prefer that by 8 kJ/mol or more, since exact exchange favours it. Other singlet molecules are restricted and untested. r²SCAN has no exact exchange, and usually puts barriers too low. Spin–orbit coupling is left out, but for the levels of free O, OH and halogen atoms, which are from separate first-order PBE0 runs in our DFT code.", "CCSD(T)": "On restricted Hartree–Fock orbitals with a frozen core, in def2-TZVPP, plus MP2's change on going to def2-QZVPP. It isn't extrapolated to a complete basis. Transition metals' outer s and p shells, and the d shells of Ga to Br and In to I, are correlated in these valence bases with no counterpoise correction, which overbinds their saddles and complexes (by up to 26 kJ/mol, or 39%, in a few tests in MP2).", "thermal_terms": "Ideal gases at 1 bar, of rigid rotors with unscaled harmonic vibrations, each in one conformer. The entropy of modes under about 100 cm⁻¹ is damped by Grimme's formula. All the methods share these terms.", "rates": "Transition-state theory from the free reactants over each saddle, with Eckart's tunnelling. That is in series with their meeting, as hard spheres 5 Å across, and with the products' parting, by detailed balance with such a meeting (or for a single product, with its falling apart at kT/h). They're forward rates, in the limit of high pressure, with any complex in a steady state. An error of 10 kJ/mol changes one eightfold at 300 °C. The shared entropies' error can be tenfold too, and isn't in the spread."}, "known_errors": ["Against measurements on small molecules, ωB97M-V missed three of our five marks. Its reaction enthalpies are off by 7 kJ/mol on average (8%) in 27 cases with no transition metal, which passed, and by 20 (24%) in 14 with one, which missed. Its 16 rates of abstraction are off threefold on average, which passed. Its 12 other rates are off twentyfold, and their changes between like cases by 106%, which missed. The worst are its only two of transition metals: Ti(NMe2)4 with NH3 is ten million times too slow, for no known reason, and Fe(CO)4 with H2, which changes spin, 20,000 times too fast. Its 20 activation energies are off by 7 kJ/mol (42%), which missed. In that order CCSD(T), which lacks that Ti case, is off by 6%, 16%, elevenfold, eightfold and 21%. Four more cases have no calculated rate. Nearly all the rates are of silanes and germanes, and none is of Mo, W, Ru, Rh or Ir, nor of an exchange between centres, a silylation, an addition to an oxo or a transfer of O.", "In 47 random cases with a rate, most of them small, a separate search from other random starts gave one over ten times higher in 1 (2%), by 300,000 times, and over ten times lower in 2.", "DFT refines only the potential's lowest saddle for a stage, unless that fails. "], "molecules": {"MoF5": {"spin": "doublet", "reacting_bonds": ["Mo–F 1.81 Å, order 0.96"], "charges_e": ["Mo +1.08"], "dipole_D": 0.73, "symmetry_number": 2}, "AlCl3": {"spin": "singlet", "reacting_bonds": ["Al–Cl 2.07 Å, order 1.27"], "charges_e": ["Al +0.54"], "dipole_D": 0.0, "symmetry_number": 6}, "MoClF4": {"spin": "doublet", "reacting_bonds": ["Mo–Cl 2.21 Å, order 1.17"], "charges_e": ["Mo +0.98"], "dipole_D": 0.1, "symmetry_number": 2}, "AlCl2F": {"spin": "singlet", "reacting_bonds": ["Al–F 1.64 Å, order 1.15"], "charges_e": ["Al +0.64"], "dipole_D": 0.42, "symmetry_number": 2}}, "reaction_enthalpy_at_298_K_kJ_mol": {"ωB97M-V": -23.9, "PW6B95-D3(BJ)": -30.1, "PBE0-D3(BJ)": -26.3, "r²SCAN-D4": -27.0, "CCSD(T)": -34.4, "range": "10.5 kJ/mol, 37% of their mean size", "signs": "agree"}, "of_which_zero_point_kJ_mol": 1.4, "reaction_entropy_at_298_K_J_mol_K": 1.9, "ωB97M-V_reaction_free_energy_at_1_bar_kJ_mol": {"100 °C": -25.0, "200 °C": -25.6, "300 °C": -26.3, "400 °C": -27.1}, "paths": [{"whole_spin": "doublet", "tries": 64, "path": "The lowest found. A lower one may exist.", "stages": [{"no_barrier": "On the potential the free reactants can fall together into an intermediate with both the old and the new bonds with no barrier. ωB97X-D3(BJ) single points at 22 places on that approach, from +5 to -177 kJ/mol over those molecules in their lowest spins, show none over 4 kJ/mol, though one between two of them wouldn't show, and that functional and basis tend to bind more than ωB97M-V does."}, {"no_barrier": "On the potential the free products can fall together into an intermediate with both the old and the new bonds with no barrier. ωB97X-D3(BJ) single points at 20 places on that approach, from +1 to -149 kJ/mol over those molecules in their lowest spins, show none over 4 kJ/mol, though one between two of them wouldn't show, and that functional and basis tend to bind more than ωB97M-V does."}]}], "rates": {"no_saddle": "The methods enter only by the reaction's free energy, so their agreement says nothing of the rate's error.", "°C": [100, 200, 300, 400], "log10_rate_constant_cm3_per_molecule_and_s": {"hard spheres": [-9.6, -9.6, -9.5, -9.5]}, "ωB97M-V_log10_chance_per_collision": [0.0, 0.0, 0.0, 0.0], "ωB97M-V_limited_at_300_°C_by": "the reactants' meeting, so this is only a ceiling, and the need to line up can make the real rate far lower"}, "doubts": ["Some of these results are doubtful; see the notes after them."], "notes_on_the_results": {"doubts": ["At 100 °C and 1 bar a complex's free energy in ωB97M-V is 84 kJ/mol under both the free reactants' and the products'. So once collisions have cooled it the pair can be held there, and the products may come far more slowly than this rate, which counts only free reactants."]}, "run_times": ["search over shapes, conformers and spins, with the learned potential OrbMol-v2, 4 runs (4 to 6 atoms): 13 to 21 s each on 4 vCPUs (AMD EPYC, Intel Xeon).", "ωB97X-D3(BJ) relaxations and vibrations, and single points in four functionals, in PySCF, 2 runs (6 atoms): 1,001 to 1,111 s each on 16 vCPUs (AMD EPYC).", "ωB97X-D3(BJ) relaxations and vibrations, and single points in four functionals, in PySCF, 2 runs (4 atoms): 68 to 91 s each on 4 vCPUs (AMD EPYC).", "search for a reaction's path, with the learned potential OrbMol-v2 (10 atoms): 202 s on 16 vCPUs (AMD EPYC).", "ωB97X-D3(BJ) single points along a path, in PySCF, 2 runs (10 atoms): 1,272 to 2,307 s each on 16 vCPUs (AMD EPYC).", "ωB97X-D3(BJ) relaxation of a complex, its vibrations, and single points in four functionals, in PySCF, 2 runs (10 atoms): 1,604 to 2,669 s each on 16 vCPUs (AMD EPYC).", "ωB97X-V relaxation of a complex, its vibrations, and single points in four functionals, in PySCF, 2 runs (10 atoms): 1,991 to 2,065 s each on 32 vCPUs (AMD EPYC, Intel Xeon).", "CCSD(T) in a triple-zeta basis, and MP2 in that and a quadruple-zeta one, in PySCF, 2 runs (6 atoms): 2,397 to 2,412 s each on 16 vCPUs (AMD EPYC).", "CCSD(T) in a triple-zeta basis, and MP2 in that and a quadruple-zeta one, in PySCF, 2 runs (4 atoms): 62 to 81 s each on 4 vCPUs (AMD EPYC)."]}